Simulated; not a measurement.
{"formula": "La3Pd2Ge3", "space_group": "Cmcm", "property": "orbital make-up of the electronic states", "method": {"name": "r²SCAN, with Löwdin's projections of the states", "program": "our DFT code", "known_error": "In our tests on 61 crystals, our DFT code and VASP agreed within 0.05 eV on a centre and 1 point on a share nine times in ten, but another choice of orbitals often changes a share by 10 to 60% of itself, and typically moves a centre by 0.1 eV, or by 0.3 for an early metal's d and 0.7 for a metal's p."}, "notes": ["Our DFT code projects the states on free atoms' orbitals, made orthogonal by Löwdin's method, and our own script averages over energy, so counts and shares are approximate.", "A shell's centre is the mean energy of the middle 80% of its filled states, over all its element's atoms, and its marks are the means around their 10% and 90% points. Its count includes its share of the bonds, so a formally empty shell has one too.", "Energies are from the Fermi level, and states are counted down to −12 eV, or −17 for La 5d, Ge 4s and Ge 4p. A shell may have gaps between its marks, so its centre is a mean and needn't be a level. Weight in a distant band can pull a mark far out, and the centre too.", "Densities of states are of both spins, and are converged to about 5%, except beside narrow peaks and in dips. Those at the Fermi level are averaged over about 0.1 eV, so beside a steep edge they take in its tail.", "The rest of the states lies in shells that aren't named, such as most elements' outer s, or in no orbital, as between the atoms. Most metals' empty p shells aren't projected on, so their neighbours' counts and shares take in part of that weight.", "The d shell of La is wide enough to take in part of the neighbours' states, so its weight in the filled states and at the Fermi level can be too high.", "The f shell of La is empty in the free atom, so its count is mixed in from other states, and its weight in the filled states and at the Fermi level depends much on the projection."], "caution": "The crystal's structure or ground state is in some doubt; see the notes after the results.", "structure": {"cell": {"a": 4.383, "b": 11.16, "c": 15.781}, "sites": [["La", "4c", 0, 0.0895, 0.25], ["La", "8f", 0, 0.3637, 0.0942], ["Pd", "8f", 0, 0.3463, 0.6193], ["Ge", "4c", 0, 0.8014, 0.25], ["Ge", "8f", 0, 0.0861, 0.0496]], "relaxed_in": "r²SCAN", "starting_structure": "a guess, made by putting other elements into a known structure and scaling its cell"}, "values": {"filled_shells": {"La 5d": {"electrons_per_atom": 2.0, "centre_eV": -2.22, "lower_mark_eV": -6.7, "upper_mark_eV": -0.3}, "La 4f": {"electrons_per_atom": 0.2, "centre_eV": -1.53, "lower_mark_eV": -4.4, "upper_mark_eV": -0.2}, "Pd 4d": {"electrons_per_atom": 9.2, "centre_eV": -3.28, "lower_mark_eV": -4.0, "upper_mark_eV": -2.0}, "Ge 4s": {"electrons_per_atom": 1.4, "centre_eV": -8.28, "lower_mark_eV": -9.8, "upper_mark_eV": -4.6}, "Ge 4p": {"electrons_per_atom": 3.0, "centre_eV": -2.1, "lower_mark_eV": -4.6, "upper_mark_eV": -0.4}}, "states_at_the_fermi_level_per_eV_per_atom": 0.43, "mean_states_per_eV_per_atom_in_ranges_from_the_fermi_level": {"−1.5 to 0 eV": 0.73, "−0.3 to 0 eV": 0.68, "0 to 0.3 eV": 0.28, "0 to 1.5 eV": 0.54}, "shares_at_the_fermi_level_percent": {"Ge 4p": 42, "La 5d": 33, "Pd 4d": 12, "La 4f": 6, "Ge 4s": 1, "the rest": 6}, "states_at_the_fermi_level_per_eV_per_atom_of_its_element": {"La 5d": 0.37, "La 4f": 0.069, "Pd 4d": 0.21, "Ge 4s": 0.009, "Ge 4p": 0.48}}, "ground_state": {"method": "r²SCAN", "program": "our DFT code", "energy_above_hull_meV_per_atom": 0, "magnetic_order": "none"}, "notes_on_the_results": {"notes": ["Within 1.5 eV of the Fermi level the density of states, per eV and atom and averaged over about 0.1 eV, is highest (1.02) at +1.05 eV. It stays above half of that from +0.53 to +1.33 eV. Within 1.5 eV of the Fermi level it is lowest (0.23) at +0.30 eV.", "The remaining notes are on the crystal's structure and ground state.", "The crystal's relaxation moved far from the starting structure."]}, "run_times": {"this_property": ["Our DFT code, r²SCAN single point with density of states (16 atoms, 243 k-points, 1,280-point k-mesh for the density of states): 1.7 min on 16 vCPUs (Intel Xeon)."]}}